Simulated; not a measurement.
{"property": "local vibrational modes of a defect", "host": "hexagonal La₂O₃", "formula": "La2O3", "defect": "F on a site of O paired with Si on a site of La", "symbol": "F_O–Si_La", "charge": "+2", "space_group_of_the_host": "P-3m1", "series": ["Local modes of Si on a site of La paired with another defect, in hexagonal La₂O₃", "Local modes of F_O–Si_La in hexagonal La₂O₃, by charge", "Local modes of F_O–Si_La(+2) across hosts"], "method": "Every value is calculated by DFT, and not measured, in the plane-wave PAW program VASP 6.6.1, and is in the meta-GGA r²SCAN unless it's under another method's name. The cell has 120 sites, on the lattice of r²SCAN in our DFT code, with one mean-value k-point, a cutoff of 500 eV and the PAW files F_GW_new, La_GW, O_GW_new and Si. Its charge has a uniform background, and its forces no correction for that. Each run began with a rough one in PBEsol, from neutral atoms, whose mismatch in charge can set off a BRMIX warning there. The form and spin that it starts from were the lowest at this charge in HSE06, in a search of many sites, shapes and spins in our DFT code, on an earlier build, in which this charge is stable for some Fermi levels. That leaves out states whose carrier spreads into the host's bands. Such a search misses a lower form in about 4% of cases. r²SCAN relaxed that start, and moved each light atom (Si#2 and F#1) by ±0.02 Å along three axes. The other force constants began as the perfect supercell's in r²SCAN, with guessed springs for new bonds. Those that a local mode needs were then calculated, by further moves along it, until at least 95% of it lay along calculated moves. That analysis is by our own code. To compare methods, r²SCAN, the screened hybrid HSE06 and the GGAs PBEsol and RPBE were each set to relax the defect in a cell of 70 sites with one k-point, and to move it there along the highest of those modes, up to three (only the highest of a degenerate set), allowing for a small change in their shape. All keep that one lattice. Each method's own would change its values. There is no dispersion term, spin–orbit coupling, temperature or zero-point expansion of the lattice.", "lab_check": "For modes of heavier atoms, r²SCAN passed a check against 45 measured lines in semiconductors, with none in an oxide. It found no mode for one. Its harmonic values of the rest were 2.0% off on average and 9% at worst, and its changes between defects in one host were 8% off, with the right sign in 269 of the 270 that were over 3%. HSE06 was about 2% off, and PBEsol and RPBE 3 to 4% too low. Over both H and heavier atoms, 45 isotope shifts were 4.6% off. Most of the measured lines were read in abstracts, reviews and tables, and no mode in a gap of the host's bands was among them.", "known_error": "Most defects' modes in such crystals differ by under 3% between this cell and a smaller one. But among those for which the smaller was given up, as here, they differed by up to 15%, and no cell larger than this one was tried. Harder PAW files at 950 eV changed 115 defects' modes by 0.5% on average and 7% at most. Moving every atom changed three defects' by at most 0.2%. A mode near a band's edge can count as local in one cell and not in another, and one can be missed if it's weakly localised, above all in a gap, or if it lies mostly on a displaced neighbour. Under 1,000 cm⁻¹ HSE06's values, which come from its forces, are now and then rough. ", "definitions": "A local mode here lies outside the perfect crystal's phonon bands (over 1% above their top, or in a gap and 2.5% clear of them), and has at least 30% of its kinetic energy on the light atoms and their neighbours. The defect's other atoms may have modes of their own, which are given apart, and only where they were calculated and lie over 2% above the bands. The point group is that of the atoms within about 3 Å of the defect, to 0.05 Å. Modes that it makes degenerate are given as one, at their mean, since the cell's shape and its k-points can split them, and can lower the point group too. Wavenumbers are harmonic unless they're called anharmonic, and are for each element's commonest isotope. Whether a mode shows in infrared absorption or Raman scattering isn't calculated. A light atom's force constants and own wavenumbers are with every other atom held, along its three principal axes, and aren't lines of a spectrum. Its quartiles are those of the wavenumbers among which its kinetic energy along that axis is shared once all atoms move. Inside the host's bands these are rough, since they rest mostly on the perfect crystal's force constants, and are no sharp lines. A small v is a vacancy.", "notes": ["A smaller cell, of 70 sites, was tried first and given up. A light atom's bond came out 1.6% off the search's.", "PBEsol has no values, as by our test it relaxed to another structure, or put the unpaired electrons elsewhere."], "structure_in_r²SCAN": {"shape": "One F lies on a 6-fold site of O, with 5 La at 2.55 to 2.86 Å and 6 O at 2.93 to 3.22 Å. One Si lies 0.86 Å from a 7-fold site of La, with 4 O at 1.65 to 1.68 Å. Those two atoms are 3.52 Å apart.", "point_group": "Cs", "atoms_Å": {"F#1": "0.000 0.000 0.000", "Si#2": "2.179 1.251 -2.464", "O#3": "2.165 -0.360 -2.111", "O#4": "0.776 2.048 -2.117", "O#5": "3.583 2.058 -2.136", "O#6": "2.182 1.252 -4.142", "La#7": "-1.818 -1.048 1.449", "La#8": "-1.717 1.268 -1.613", "La#9": "0.252 -2.127 -1.629", "La#10": "0.277 2.468 1.391", "La#11": "2.296 -1.007 1.381", "O#12": "0.251 -2.090 2.043", "O#13": "-1.679 1.257 2.064", "O#14": "-1.714 -0.998 -2.276"}, "largest_force_left_eV/Å": 0.01}, "electrons_in_r²SCAN": {"net_spin_μB": 0, "least_gap_within_one_spin_at_the_k_point_eV": 4.19, "energies_of_other_net_spins_above_it_unrelaxed_with_70_sites_and_one_k_point_eV": {"2 μB": 4.26}}, "top_of_the_host's_phonon_bands_in_r²SCAN": "552 cm⁻¹, from the force constants of a perfect cell of 120 sites. Those lack the long-range field of the longest longitudinal optical waves, which may lie higher, or in a gap. Without that field a gap among the optical bands can also close, and a mode in it then isn't listed.", "local_modes": [{"r²SCAN_wavenumber_cm⁻¹": 864, "degeneracy": 1, "lies": "56% above the host's phonon bands", "shares_of_its_kinetic_energy": {"Si#2": 0.47, "O#3": 0.33, "O#5": 0.16}, "moves_for_a_longest_of_1": {"Si#2": "0.25 0.87 -0.03", "O#3": "-0.03 -0.97 0.25", "O#4": "0.15 -0.15 -0.05", "O#5": "-0.57 -0.38 -0.17", "O#14": "0.05 -0.03 0.01"}, "changes_of_bonds_with_those_moves": {"Si#2–O#3": 1.86, "Si#2–O#4": -0.41, "Si#2–O#5": -1.34}, "direction_of_Si#2's_move": "88° from the c axis", "isotopes_in_r²SCAN": [{"change": "³⁰Si in place of ²⁸Si at Si#2", "wavenumber_cm⁻¹": 850, "shift_cm⁻¹": -13.6}, {"change": "¹⁸O in place of ¹⁶O at O#3", "wavenumber_cm⁻¹": 849, "shift_cm⁻¹": -14.3}], "by_method_with_70_sites_and_one_k_point_cm⁻¹": {"r²SCAN": 860, "HSE06": 874, "RPBE": 834}, "methods'_range_as_%_of_their_mean": 4.6}, {"r²SCAN_wavenumber_cm⁻¹": 863, "degeneracy": 1, "lies": "56% above the host's phonon bands", "shares_of_its_kinetic_energy": {"Si#2": 0.47, "O#4": 0.33, "O#5": 0.15, "O#3": 0.03}, "moves_for_a_longest_of_1": {"Si#2": "0.87 -0.25 -0.02", "O#3": "-0.06 0.26 -0.07", "O#4": "-0.85 0.47 0.25", "O#5": "-0.60 -0.29 -0.16", "O#14": "0.00 0.05 0.00"}, "changes_of_bonds_with_those_moves": {"Si#2–O#3": -0.5, "Si#2–O#4": 1.87, "Si#2–O#5": -1.3}, "direction_of_Si#2's_move": "89° from the c axis", "isotopes_in_r²SCAN": [{"change": "³⁰Si in place of ²⁸Si at Si#2", "wavenumber_cm⁻¹": 849, "shift_cm⁻¹": -13.6}, {"change": "¹⁸O in place of ¹⁶O at O#4", "wavenumber_cm⁻¹": 849, "shift_cm⁻¹": -13.7}], "by_method_with_70_sites_and_one_k_point_cm⁻¹": {"r²SCAN": 856, "HSE06": 869, "RPBE": 830}, "methods'_range_as_%_of_their_mean": 4.5}, {"r²SCAN_wavenumber_cm⁻¹": 795, "degeneracy": 1, "lies": "44% above the host's phonon bands", "motion": "It's mostly a motion of other atoms, with under a tenth of its kinetic energy on Si#2 and F#1.", "shares_of_its_kinetic_energy": {"O#6": 0.44, "O#5": 0.17, "O#4": 0.17, "O#3": 0.17, "Si#2": 0.04}, "moves_for_a_longest_of_1": {"Si#2": "0.00 0.00 0.24", "O#3": "0.00 -0.60 0.16", "O#4": "-0.52 0.30 0.16", "O#5": "0.53 0.31 0.16", "O#6": "0.00 -0.01 -1.00"}, "changes_of_bonds_with_those_moves": {"Si#2–O#3": 0.56, "Si#2–O#4": 0.57, "Si#2–O#5": 0.58, "Si#2–O#6": 1.24}, "isotopes_in_r²SCAN": [{"change": "³⁰Si in place of ²⁸Si at Si#2", "wavenumber_cm⁻¹": 794, "shift_cm⁻¹": -0.8}, {"change": "¹⁸O in place of ¹⁶O at O#6", "wavenumber_cm⁻¹": 784, "shift_cm⁻¹": -10.8}], "by_method_with_70_sites_and_one_k_point_cm⁻¹": {"r²SCAN": 797, "HSE06": 808, "RPBE": 771}, "methods'_range_as_%_of_their_mean": 4.7}, {"r²SCAN_wavenumber_cm⁻¹": 773, "degeneracy": 1, "lies": "40% above the host's phonon bands", "motion": "It mainly stretches O#6–Si#2.", "shares_of_its_kinetic_energy": {"Si#2": 0.38, "O#6": 0.21, "O#5": 0.15, "O#4": 0.12, "O#3": 0.12}, "moves_for_a_longest_of_1": {"Si#2": "0.04 0.03 1.00", "O#3": "0.00 0.68 -0.26", "O#4": "0.60 -0.35 -0.26", "O#5": "-0.66 -0.39 -0.28", "O#6": "0.00 0.00 -0.98"}, "changes_of_bonds_with_those_moves": {"Si#2–O#3": -0.9, "Si#2–O#4": -0.93, "Si#2–O#5": -1.05, "Si#2–O#6": 1.98, "F#1–O#3": 0.11, "F#1–O#4": 0.11}, "direction_of_Si#2's_move": "3° from the c axis", "isotopes_in_r²SCAN": [{"change": "³⁰Si in place of ²⁸Si at Si#2", "wavenumber_cm⁻¹": 762, "shift_cm⁻¹": -10.1}]}], "light_atoms_in_r²SCAN": [{"atom": "Si#2", "neighbours_Å": {"O#3": 1.65, "O#4": 1.651, "O#5": 1.652, "O#6": 1.678}, "principal_axes": [{"axis": "0.82 0.58 -0.06", "force_constant_eV/Å²": 43.0, "own_wavenumber_cm⁻¹": 647, "quartiles_cm⁻¹": [260, 550, 860]}, {"axis": "-0.58 0.82 0.00", "force_constant_eV/Å²": 42.7, "own_wavenumber_cm⁻¹": 644, "quartiles_cm⁻¹": [250, 550, 860]}, {"axis": "0.04 0.04 1.00", "force_constant_eV/Å²": 33.9, "own_wavenumber_cm⁻¹": 574, "quartiles_cm⁻¹": [300, 490, 770]}]}, {"atom": "F#1", "neighbours_Å": {"La#7": 2.55, "La#8": 2.675, "La#9": 2.691, "La#10": 2.846, "La#11": 2.862, "O#12": 2.934, "O#13": 2.943, "O#14": 3.019, "O#3": 3.045, "O#4": 3.046}, "principal_axes": [{"axis": "-0.55 -0.33 0.76", "force_constant_eV/Å²": 5.1, "own_wavenumber_cm⁻¹": 270, "quartiles_cm⁻¹": [250, 260, 260]}, {"axis": "-0.83 0.10 -0.55", "force_constant_eV/Å²": 2.82, "own_wavenumber_cm⁻¹": 201, "quartiles_cm⁻¹": [160, 180, 200]}, {"axis": "-0.11 0.94 0.33", "force_constant_eV/Å²": 2.68, "own_wavenumber_cm⁻¹": 196, "quartiles_cm⁻¹": [160, 180, 180]}]}], "bonds_by_method_with_70_sites_and_one_k_point_Å": {"mean from Si#2 to O#3, O#4, O#5 and O#6": {"r²SCAN": 1.658, "HSE06": 1.655, "RPBE": 1.672}, "F#1–La#7": {"r²SCAN": 2.554, "HSE06": 2.554, "RPBE": 2.565}}, "host_crystal": {"primitive_cell_Å": ["3.9352 0.0000 0.0000", "-1.9676 3.4080 0.0000", "0.0000 0.0000 6.1270"], "supercell_matrices": {"120 sites": [[2, 4, 0], [2, -2, 0], [-1, -2, -2]], "70 sites": [[2, -1, 0], [-1, -3, -1], [1, 3, -1]]}}, "run_times": ["r²SCAN relaxation, force constants and local modes, in VASP, in the small cell (70 atoms): 11,935 s on 16 vCPUs (Intel Xeon).", "r²SCAN relaxation, force constants and local modes, in VASP, in the main cell (120 atoms): 17,206 s on 32 vCPUs (AMD EPYC).", "r²SCAN relaxation and displacements, in VASP, in the small cell, begun again by direct minimisation as density mixing had failed (70 atoms): 12,192 s on 16 vCPUs (AMD EPYC).", "HSE06 relaxation and displacements, in VASP, in the small cell (70 atoms): 8,737 s on 32 vCPUs (Intel Xeon).", "PBEsol relaxation and displacements, in VASP, in the small cell (70 atoms): 2,862 s on 16 vCPUs (AMD EPYC).", "RPBE relaxation and displacements, in VASP, in the small cell (70 atoms): 2,853 s on 16 vCPUs (AMD EPYC).", "r²SCAN single point at another spin, in VASP, in the small cell (70 atoms): 542 s on 16 vCPUs (AMD EPYC)."]}